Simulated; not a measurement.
{"material": "F-43m AlAs(110) on Pmc2₁ AlInN₂(100) [wurtzite (11-20)]", "family": "junctions of semiconductors and insulators", "design": {"substrate": "AlInN2", "film": "AlAs", "fit": 1}, "method": "One abrupt interface between two stoichiometric slabs in vacuum, at 0 K, with the film strained to the substrate. Indices are on the axes of each space group's standard setting. Each crystal was relaxed beforehand in r²SCAN+rVV10 in VASP. The learned potential PET-MAD ranked its faces and endings, and with D3 chose the arrangement, and but for magnetic metals and some other magnets set the film's thinning and inner displacements and each slab's far face, which DFT holds as they are. r²SCAN+rVV10 in our DFT code (PAW, 480 eV, dipole correction) relaxed up to 6 Å on each side of the interface, and the same atoms of each slab alone, for up to three pairs of endings. The values are those of the pair with the highest work of separation less the cost of its two cuts, which is the potential's less what the bare slabs gain in DFT. Band edges are those of the unstrained bulk crystals in HSE06, plus any spin–orbit shift from r²SCAN in VASP, lined up by the atoms' potentials in each slab's middle, and followed to the interface along any field there.", "check_against_measurements": {"summary": "The valence offsets were compared with published measurements on 103 pairs, whatever face was measured, and the conduction offsets on 40, many of them derived from measured gaps. They were 0.91 and 0.93 eV off (root mean square). Half of the valence offsets were within 0.38 eV, but 19 missed by over 1 eV, and the worst by 3.9 eV. Sorted afterwards, those with a face that is said to be made neutral by a partly filled plane, or with a warning of a field, did no better than predicting no change, and those with a gap of over 6 eV were about 1.2 eV off. The work and the dipole are unchecked. About a fifth of the library was added after this comparison: most of its magnets, ordered alloys and semimetals, every crystal of over 24 atoms, and those with Pr, Nd or a noble gas.", "properties": {"valence offset": {"bar": "missed, with a mean error in a change of 0.92 eV, against a bar of 0.35 and 1.76 for predicting no change", "least_change_taken_as_resolved": "0.95 eV"}, "conduction offset": {"bar": "missed, with a mean error in a change of 0.70 eV, against a bar of 0.35 and 1.42 for predicting no change", "least_change_taken_as_resolved": "0.95 eV"}}}, "known_limit": "Our DFT code often warns that a k-mesh, which is shifted off Γ, lacks the crystal's symmetry. For 107 bulk crystals with that warning, the HSE06 gaps were within 0.1 eV of VASP's. Its effect on the slabs is untested.", "warnings": ["Under this face, AlInN₂'s ordered cell has planes with unlike shares of In and Al, where a random alloy's are alike. So its bare levels and the values belong to this ordering and ending, and needn't be the alloy's.", "AlInN₂ is a small ordered cell, which stands for a crystal whose mixed atoms are usually disordered. Its gap and band edges may differ from a random one's by a few tenths of an eV.", "Nothing tests how far the two crystals would react in time, or whether this interface could be grown. Other faces, endings or oxygen contents can give very different values."], "substrate": {"formula": "AlInN2", "space_group": "Pmc2_1", "lattice_lengths_A": [3.288, 5.762, 5.368], "face": "(100)", "cells_in_the_ending": 1, "outer_planes_before_relaxing": "In₂N₂, Al₂N₂ at 1.6 Å", "on_the_relaxed_bare_face": "each element's outermost atom lies at a depth of 0.0 Å for N, 0.0 Å for In and 1.6 Å for Al", "hse06_gap_eV": 2.51, "r2scan_rvv10_gap_without_spin_orbit_coupling_eV": 1.75, "spin_orbit_coupling_included": true, "bare_ionisation_energy_eV": 5.72, "bare_electron_affinity_eV": 3.2}, "film": {"formula": "AlAs", "space_group": "F-43m", "lattice_lengths_A": [5.667, 5.667, 5.667], "face": "(110)", "cells_in_the_ending": 1, "outer_planes_before_relaxing": "AlAs, AlAs at 2.0 Å", "on_the_relaxed_bare_face": "each element's outermost atom lies at a depth of 0.0 Å for As and 0.7 Å for Al", "note": "The lattice lengths are the unstrained crystal's, and the bare levels the strained film's.", "hse06_gap_eV": 1.98, "r2scan_rvv10_gap_without_spin_orbit_coupling_eV": 1.76, "spin_orbit_coupling_included": true, "bare_ionisation_energy_eV": 5.78, "bare_electron_affinity_eV": 3.8}, "fit": "4 cells of AlAs(110) on 3 of AlInN₂(100), with [001] along [010], in 92.8 Å² and 216 atoms; the film is strained by +1.7% and +0.5% in the plane and −0.6% along its normal", "values": {"valence_offset_eV": 0.69, "conduction_offset_eV": 0.15, "work_of_separation_J_per_m2": 1.59, "shortest_distance_across_A": 1.85, "interface_dipole_eV": 0.76, "alignment": "staggered (type II), with the lower conduction edge in AlInN₂ and the higher valence edge in AlAs"}, "standard_errors": {}, "definitions": {"valence_offset_eV": "The film's valence edge less the substrate's.", "conduction_offset_eV": "The film's conduction edge less the substrate's.", "work_of_separation_J_per_m2": "The energy to part the interface into two relaxed slabs, with the film still strained.", "shortest_distance_across_A": "The shortest distance between an atom of the substrate and one of the film.", "interface_dipole_eV": "How far joining raises the film's levels against the substrate's, from where a common vacuum level puts them."}, "search": ["the learned potential PET-MAD, with D3's dispersion, relaxed 32 placings of 2 pairs of endings, and has a work of separation of 1.65 J/m² for this one", "AlInN₂ ends, before relaxing and in one cell of its face, in In₂N₂, Al₂N₂ at 1.6 Å", "AlAs ends, before relaxing and in one cell of its face, in AlAs, AlAs at 2.0 Å", "AlInN₂'s indices are on its ordered cell's axes, and its (100) is the (11-20) face of its parent wurtzite"], "other_endings": ["in the same DFT with AlInN₂ ending in Al₂N₂, In₂N₂ at 1.6 Å, which ranks 0.21 J/m² behind: valence offset +1.01 eV, conduction offset +0.48 eV, dipole +0.00 eV and work of separation 1.38 J/m², with a bare ionisation energy of 6.79 eV for AlInN₂ and Al–N nearest across (its joined cell's furthest atom, of Al, moved 0.89 Å)"], "bonding": "shortest distance across 1.85 Å (Al–N, the film's atom first); contacts within 1.17 times their covalent radii and 0.7 Å of both atoms' shortest: Al–N 3.2 per nm² at 1.85–1.88 Å, As–N 2.2 per nm² at 1.92–1.97 Å, Al–In 2.2 per nm² at 2.51–2.57 Å, As–In 2.2 per nm² at 2.53–2.56 Å", "structure": {"cell_A": [[0.0, 5.762, 0.0], [-16.105, 0.0, 0.0], [0.0, 0.0, 50.4]], "symbols": "Al Al N N In In N N Al Al N N In In N N Al Al N N In In N N Al Al N N In In N N Al Al N N In In N N Al Al N N In In N N Al Al N N In In N N Al Al N N In In N N Al Al N N In In N N Al Al N N In In N N Al Al N N In In N N Al Al N N In In N N Al Al N N In In N N Al Al N N In In N N Al Al N N In In N N Al Al N N In In N N Al Al N N In In N N Al Al N N In In N N Al As Al As Al As Al As Al As Al As Al As Al As Al As Al As Al As Al As Al As Al As Al As Al As Al As Al As Al As Al As Al As Al As Al As Al As Al As Al As Al As Al As Al As Al As Al As Al As Al As Al As Al As Al As", "substrate_atoms": 144, "positions_from_the_learned_potential_A": [[-7.98, 3.59, 7.48], [-10.66, 2.18, 7.48], [-6.23, 3.67, 7.16], [-8.91, 2.1, 7.17], [-10.76, 4.79, 8.75], [-8.08, 0.98, 8.75], [-8.59, 4.67, 8.87], [-5.9, 1.09, 8.87], [-8.04, 3.79, 10.51], [-10.72, 1.97, 10.51], [-6.15, 3.68, 10.46], [-8.83, 2.08, 10.46], [-10.73, 4.75, 12.12], [-8.05, 1.01, 12.12], [-8.55, 4.67, 12.12], [-5.87, 1.09, 12.12], [-8.04, 3.81, 13.77], [-10.73, 1.96, 13.77], [-6.16, 3.65, 13.77], [-8.85, 2.11, 13.77], [-10.73, 4.75, 15.41], [-8.05, 1.01, 15.41], [-8.55, 4.67, 15.41], [-5.87, 1.09, 15.41], [-8.04, 3.81, 17.05], [-10.73, 1.96, 17.05], [-6.16, 3.65, 17.05], [-8.85, 2.11, 17.05], [-10.73, 4.75, 18.7], [-8.05, 1.01, 18.7], [-8.55, 4.67, 18.7], [-5.87, 1.09, 18.7], [-8.04, 3.81, 20.34], [-10.73, 1.96, 20.34], [-6.16, 3.65, 20.34], [-8.85, 2.11, 20.34], [-10.76, 4.72, 22.03], [-8.05, 0.99, 21.97], [-8.56, 4.66, 22.01], [-5.87, 1.09, 21.98], [-7.99, 3.78, 23.61], [-10.73, 1.86, 23.43], [-6.11, 3.67, 23.6], [-8.85, 2.12, 23.59], [-10.81, 4.42, 25.37], [-8.72, 0.94, 25.33], [-8.25, 4.6, 25.34], [-5.84, 1.14, 25.25], [-2.61, 3.59, 7.48], [-5.29, 2.18, 7.48], [-0.86, 3.67, 7.16], [-3.54, 2.1, 7.17], [-5.39, 4.79, 8.75], [-2.71, 0.98, 8.75], [-3.22, 4.67, 8.87], [-0.54, 1.09, 8.87], [-2.67, 3.79, 10.51], [-5.35, 1.97, 10.51], [-0.78, 3.68, 10.46], [-3.47, 2.08, 10.46], [-5.36, 4.75, 12.12], [-2.68, 1.01, 12.12], [-3.18, 4.67, 12.12], [-0.5, 1.09, 12.12], [-2.67, 3.81, 13.77], [-5.36, 1.96, 13.77], [-0.8, 3.65, 13.77], [-3.48, 2.11, 13.77], [-5.36, 4.75, 15.41], [-2.68, 1.01, 15.41], [-3.18, 4.67, 15.41], [-0.5, 1.09, 15.41], [-2.67, 3.81, 17.05], [-5.36, 1.96, 17.05], [-0.8, 3.65, 17.05], [-3.48, 2.11, 17.05], [-5.36, 4.75, 18.7], [-2.68, 1.01, 18.7], [-3.18, 4.67, 18.7], [-0.5, 1.09, 18.7], [-2.67, 3.81, 20.34], [-5.36, 1.96, 20.34], [-0.8, 3.65, 20.34], [-3.48, 2.11, 20.34], [-5.35, 4.77, 21.95], [-2.69, 1.02, 21.98], [-3.18, 4.69, 21.97], [-0.51, 1.12, 22.02], [-2.71, 3.82, 23.59], [-5.36, 1.97, 23.57], [-0.82, 3.71, 23.65], [-3.48, 2.12, 23.64], [-5.53, 4.77, 25.3], [-2.96, 1.05, 25.4], [-3.25, 4.69, 25.23], [-0.73, 1.22, 25.26], [-13.35, 3.59, 7.48], [-16.03, 2.18, 7.48], [-11.6, 3.67, 7.16], [-14.28, 2.1, 7.17], [-0.03, 4.79, 8.75], [-13.45, 0.98, 8.75], [-13.96, 4.67, 8.87], [-11.27, 1.09, 8.87], [-13.4, 3.79, 10.51], [-16.09, 1.97, 10.51], [-11.52, 3.68, 10.46], [-14.2, 2.08, 10.46], [-16.1, 4.75, 12.12], [-13.42, 1.01, 12.12], [-13.92, 4.67, 12.12], [-11.24, 1.09, 12.12], [-13.41, 3.81, 13.77], [-16.09, 1.96, 13.77], [-11.53, 3.65, 13.77], [-14.22, 2.11, 13.77], [-16.1, 4.75, 15.41], [-13.42, 1.01, 15.41], [-13.92, 4.67, 15.41], [-11.24, 1.09, 15.41], [-13.41, 3.81, 17.05], [-16.09, 1.96, 17.05], [-11.53, 3.65, 17.05], [-14.22, 2.11, 17.05], [-16.1, 4.75, 18.7], [-13.42, 1.01, 18.7], [-13.92, 4.67, 18.7], [-11.24, 1.09, 18.7], [-13.41, 3.81, 20.34], [-16.09, 1.96, 20.34], [-11.53, 3.65, 20.34], [-14.22, 2.11, 20.34], [-0.01, 4.77, 21.95], [-13.45, 0.98, 21.98], [-13.96, 4.63, 22.02], [-11.29, 1.03, 21.85], [-13.47, 3.71, 23.64], [-0.01, 2.0, 23.63], [-11.61, 3.5, 23.6], [-14.24, 1.99, 23.75], [-0.13, 4.93, 25.22], [-13.11, 0.87, 25.25], [-14.08, 4.61, 25.31], [-11.02, 0.66, 24.79], [-15.09, 3.09, 42.56], [-1.0, 1.93, 43.24], [-1.0, 0.65, 41.14], [-15.09, 4.98, 41.04], [-15.09, 3.5, 39.04], [-0.99, 2.05, 39.08], [-1.0, 0.63, 37.07], [-15.09, 4.96, 37.07], [-15.09, 3.51, 35.08], [-1.0, 2.08, 35.08], [-1.0, 0.63, 33.09], [-15.09, 4.96, 33.09], [-15.15, 3.54, 31.07], [-1.03, 2.09, 31.01], [-0.95, 0.77, 28.93], [-15.13, 4.97, 29.01], [-14.4, 3.74, 26.95], [-0.62, 2.36, 26.83], [-3.01, 3.09, 42.56], [-5.03, 1.93, 43.24], [-5.02, 0.65, 41.14], [-3.01, 4.98, 41.04], [-3.01, 3.5, 39.04], [-5.02, 2.05, 39.08], [-5.02, 0.63, 37.07], [-3.01, 4.96, 37.07], [-3.01, 3.51, 35.08], [-5.02, 2.08, 35.08], [-5.02, 0.63, 33.09], [-3.01, 4.96, 33.09], [-3.0, 3.6, 31.0], [-4.97, 2.08, 31.01], [-5.08, 0.72, 28.95], [-3.02, 5.04, 28.85], [-2.95, 3.66, 26.76], [-5.3, 2.14, 26.76], [-7.04, 3.09, 42.56], [-9.05, 1.93, 43.24], [-9.05, 0.65, 41.14], [-7.04, 4.98, 41.04], [-7.03, 3.5, 39.04], [-9.05, 2.05, 39.08], [-9.05, 0.63, 37.07], [-7.04, 4.96, 37.07], [-7.04, 3.51, 35.08], [-9.05, 2.08, 35.08], [-9.05, 0.63, 33.09], [-7.04, 4.96, 33.09], [-6.97, 3.51, 31.1], [-9.01, 2.14, 31.22], [-8.99, 0.52, 29.45], [-6.99, 4.96, 29.07], [-7.69, 3.89, 26.96], [-8.96, 2.01, 27.62], [-11.07, 3.09, 42.56], [-13.08, 1.93, 43.24], [-13.07, 0.65, 41.14], [-11.06, 4.98, 41.04], [-11.06, 3.5, 39.04], [-13.07, 2.05, 39.08], [-13.07, 0.63, 37.07], [-11.06, 4.96, 37.07], [-11.06, 3.51, 35.08], [-13.08, 2.08, 35.08], [-13.07, 0.63, 33.09], [-11.06, 4.96, 33.09], [-11.07, 3.46, 31.22], [-13.12, 2.13, 31.2], [-13.11, 0.52, 29.41], [-11.05, 4.97, 29.34], [-10.99, 3.29, 27.61], [-12.98, 1.98, 27.55]], "relaxed_positions_A": [[-7.98, 3.59, 7.48], [-10.66, 2.18, 7.48], [-6.23, 3.67, 7.16], [-8.91, 2.1, 7.17], [-10.76, 4.79, 8.75], [-8.08, 0.98, 8.75], [-8.59, 4.67, 8.87], [-5.9, 1.09, 8.87], [-8.04, 3.79, 10.51], [-10.72, 1.97, 10.51], [-6.15, 3.68, 10.46], [-8.83, 2.08, 10.46], [-10.73, 4.75, 12.12], [-8.05, 1.01, 12.12], [-8.55, 4.67, 12.12], [-5.87, 1.09, 12.12], [-8.04, 3.81, 13.77], [-10.73, 1.96, 13.77], [-6.16, 3.65, 13.77], [-8.85, 2.11, 13.77], [-10.73, 4.75, 15.41], [-8.05, 1.01, 15.41], [-8.55, 4.67, 15.41], [-5.87, 1.09, 15.41], [-8.04, 3.81, 17.05], [-10.73, 1.96, 17.05], [-6.16, 3.65, 17.05], [-8.85, 2.11, 17.05], [-10.73, 4.75, 18.7], [-8.05, 1.01, 18.7], [-8.55, 4.67, 18.7], [-5.87, 1.09, 18.7], [-8.04, 3.81, 20.34], [-10.73, 1.96, 20.34], [-6.16, 3.65, 20.34], [-8.85, 2.11, 20.34], [-10.76, 4.73, 22.05], [-8.03, 1.0, 21.99], [-8.56, 4.68, 21.98], [-5.86, 1.11, 21.99], [-8.01, 3.81, 23.61], [-10.75, 1.87, 23.43], [-6.13, 3.71, 23.63], [-8.87, 2.15, 23.58], [-10.78, 4.43, 25.37], [-8.75, 1.0, 25.36], [-8.51, 4.64, 25.26], [-5.77, 1.2, 25.3], [-2.61, 3.59, 7.48], [-5.29, 2.18, 7.48], [-0.86, 3.67, 7.16], [-3.54, 2.1, 7.17], [-5.39, 4.79, 8.75], [-2.71, 0.98, 8.75], [-3.22, 4.67, 8.87], [-0.54, 1.09, 8.87], [-2.67, 3.79, 10.51], [-5.35, 1.97, 10.51], [-0.78, 3.68, 10.46], [-3.47, 2.08, 10.46], [-5.36, 4.75, 12.12], [-2.68, 1.01, 12.12], [-3.18, 4.67, 12.12], [-0.5, 1.09, 12.12], [-2.67, 3.81, 13.77], [-5.36, 1.96, 13.77], [-0.8, 3.65, 13.77], [-3.48, 2.11, 13.77], [-5.36, 4.75, 15.41], [-2.68, 1.01, 15.41], [-3.18, 4.67, 15.41], [-0.5, 1.09, 15.41], [-2.67, 3.81, 17.05], [-5.36, 1.96, 17.05], [-0.8, 3.65, 17.05], [-3.48, 2.11, 17.05], [-5.36, 4.75, 18.7], [-2.68, 1.01, 18.7], [-3.18, 4.67, 18.7], [-0.5, 1.09, 18.7], [-2.67, 3.81, 20.34], [-5.36, 1.96, 20.34], [-0.8, 3.65, 20.34], [-3.48, 2.11, 20.34], [-5.37, 4.77, 21.99], [-2.7, 1.0, 21.98], [-3.18, 4.66, 21.98], [-0.51, 1.1, 22.01], [-2.71, 3.76, 23.6], [-5.36, 2.01, 23.63], [-0.81, 3.68, 23.65], [-3.47, 2.07, 23.64], [-5.52, 4.75, 25.45], [-2.94, 0.92, 25.37], [-3.2, 4.57, 25.25], [-0.73, 1.17, 25.29], [-13.35, 3.59, 7.48], [-16.03, 2.18, 7.48], [-11.6, 3.67, 7.16], [-14.28, 2.1, 7.17], [-0.03, 4.79, 8.75], [-13.45, 0.98, 8.75], [-13.96, 4.67, 8.87], [-11.27, 1.09, 8.87], [-13.4, 3.79, 10.51], [-16.09, 1.97, 10.51], [-11.52, 3.68, 10.46], [-14.2, 2.08, 10.46], [-16.1, 4.75, 12.12], [-13.42, 1.01, 12.12], [-13.92, 4.67, 12.12], [-11.24, 1.09, 12.12], [-13.41, 3.81, 13.77], [-16.09, 1.96, 13.77], [-11.53, 3.65, 13.77], [-14.22, 2.11, 13.77], [-16.1, 4.75, 15.41], [-13.42, 1.01, 15.41], [-13.92, 4.67, 15.41], [-11.24, 1.09, 15.41], [-13.41, 3.81, 17.05], [-16.09, 1.96, 17.05], [-11.53, 3.65, 17.05], [-14.22, 2.11, 17.05], [-16.1, 4.75, 18.7], [-13.42, 1.01, 18.7], [-13.92, 4.67, 18.7], [-11.24, 1.09, 18.7], [-13.41, 3.81, 20.34], [-16.09, 1.96, 20.34], [-11.53, 3.65, 20.34], [-14.22, 2.11, 20.34], [-0.0, 4.76, 21.97], [-13.44, 0.99, 22.01], [-13.96, 4.63, 22.03], [-11.29, 1.03, 21.84], [-13.47, 3.7, 23.67], [-0.01, 1.97, 23.65], [-11.62, 3.52, 23.59], [-14.24, 1.98, 23.77], [-0.14, 4.89, 25.23], [-13.12, 0.85, 25.3], [-14.1, 4.59, 25.34], [-11.07, 0.69, 24.79], [-15.04, 3.06, 42.62], [-0.95, 1.9, 43.29], [-0.94, 0.62, 41.2], [-15.04, 4.94, 41.09], [-15.03, 3.47, 39.1], [-0.94, 2.02, 39.14], [-0.95, 0.6, 37.13], [-15.04, 4.93, 37.13], [-15.04, 3.48, 35.14], [-0.95, 2.05, 35.14], [-0.95, 0.6, 33.15], [-15.04, 4.93, 33.15], [-15.09, 3.49, 31.12], [-0.97, 2.03, 31.08], [-0.91, 0.69, 29.0], [-15.08, 4.91, 29.06], [-14.38, 3.7, 26.97], [-0.62, 2.33, 26.88], [-2.96, 3.06, 42.62], [-4.98, 1.9, 43.29], [-4.97, 0.62, 41.2], [-2.96, 4.94, 41.09], [-2.96, 3.47, 39.1], [-4.97, 2.02, 39.14], [-4.97, 0.6, 37.13], [-2.96, 4.93, 37.13], [-2.96, 3.48, 35.14], [-4.97, 2.05, 35.14], [-4.97, 0.6, 33.15], [-2.96, 4.93, 33.15], [-2.95, 3.52, 31.07], [-4.93, 2.02, 31.05], [-5.0, 0.55, 28.99], [-2.92, 4.93, 28.96], [-2.98, 3.61, 26.81], [-4.89, 1.89, 26.86], [-6.99, 3.06, 42.62], [-9.0, 1.9, 43.29], [-9.0, 0.62, 41.2], [-6.98, 4.94, 41.09], [-6.98, 3.47, 39.1], [-9.0, 2.02, 39.14], [-9.0, 0.6, 37.13], [-6.98, 4.93, 37.13], [-6.98, 3.48, 35.14], [-9.0, 2.05, 35.14], [-9.0, 0.6, 33.15], [-6.98, 4.93, 33.15], [-6.93, 3.49, 31.13], [-8.98, 2.12, 31.29], [-8.93, 0.57, 29.44], [-7.01, 4.92, 29.14], [-7.6, 4.06, 26.81], [-8.79, 2.12, 27.63], [-11.01, 3.06, 42.62], [-13.03, 1.9, 43.29], [-13.02, 0.62, 41.2], [-11.01, 4.94, 41.09], [-11.01, 3.47, 39.1], [-13.02, 2.02, 39.14], [-13.02, 0.6, 37.13], [-11.01, 4.93, 37.13], [-11.01, 3.48, 35.14], [-13.02, 2.05, 35.14], [-13.02, 0.6, 33.15], [-11.01, 4.93, 33.15], [-11.01, 3.46, 31.24], [-13.06, 2.1, 31.25], [-13.06, 0.48, 29.44], [-10.99, 4.96, 29.36], [-10.93, 3.27, 27.59], [-12.94, 1.96, 27.6]], "largest_force_eV_per_A": 0.033}, "run_times": ["structure search with the learned potential PET-MAD and D3 (216 atoms): 443 s on 16 vCPUs (AMD EPYC).", "r²SCAN+rVV10 potentials and edges of a bulk crystal in our DFT code, 2 runs (2 to 8 atoms): 4 to 5 s each on 16 vCPUs (AMD EPYC).", "HSE06 band edges of a bulk crystal in our DFT code, 2 runs (2 to 8 atoms): 6 to 9 s each on 16 vCPUs (AMD EPYC).", "r²SCAN+rVV10 relaxation of a slab in our DFT code, 5 runs (72 to 216 atoms): 42 to 1,976 s each on 16 vCPUs (AMD EPYC, Intel Xeon).", "r²SCAN+rVV10 single point of a slab in our DFT code, 5 runs (72 to 216 atoms): 29 to 609 s each on 16 vCPUs (AMD EPYC, Intel Xeon)."]}